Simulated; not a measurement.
{"material": "Pm-3m RuAl(111) on P-3m1 GeSb₄Te₇(0001)", "family": "metals on semiconductors and insulators", "design": {"substrate": "GeSb4Te7", "film": "RuAl", "fit": 1}, "method": "Our DFT code. r²SCAN+rVV10 with PAW at 480 eV and a dipole correction, on two stoichiometric slabs that meet at one interface, in vacuum. A metal's slab is about 12 Å thick, and another's about 18 to 22 Å, or less in the densest crystals. The learned potential PET-MAD, with D3, thins the strained film, relaxes each slab's far face, and searches the placings of a few stored endings. It moves a magnetic metal, and some other magnets, only as a whole, and those thin as a usual metal does. For up to three pairs of endings, DFT then relaxes up to 6 Å on each side of the interface, with the rest of the film rigid, and the same atoms of each slab alone. The values are those of the pair with the highest work of separation less the cost of its two cuts, which is the potential's less what the bare slabs gain in DFT. Band edges are the unstrained bulk crystals' in HSE06, plus spin–orbit shifts from r²SCAN in VASP where an element is as heavy as Cu (in a magnet, only with Se, Br, Te or I). They are lined up by the atoms' potentials in each slab's middle, and followed to the interface along any field there. Where a metal's carriers enter r²SCAN's own bands, they are read just behind the relaxed atoms. The crystals were relaxed once beforehand in VASP's r²SCAN+rVV10, and PET-MAD ranked their faces.", "check_against_measurements": {"summary": "The barriers were compared with published measurements on 249 pairs, whatever face was measured and with a pair's two barriers related by its measured gap, and were 0.45 eV off for electrons and 0.53 for holes (root mean square), with the largest misses on wide gaps. Their differences between two substrates under one metal beat predicting none, though for electrons only narrowly without the gaps of over 5 eV, but those between two metals on one substrate didn't: they were 0.44 eV off against 0.38, though 70% of those measured at 0.2 eV or more had the right sign. The works were compared with those of 62 pairs, mostly from liquid drops on ceramics or glass and then raised by 28% (the median by which the solid metals' calculated surface energies exceed their liquids' measured surface tensions), and were 0.76 J/m² too high on average, most of all on nitrides, SiC and diamond, and their differences were worse than predicting none (1.04 against 0.54 J/m²). The dipole is unchecked. Where two metals' barriers were calculated to differ by 0.65 eV or more, the measured difference was typically a third of that, so a ranking of metals is the calculation's, and may not hold in real contacts. The 25 electron barriers that were calculated at 0.6 eV or less, with 1.5 eV or more for holes, were 0.5 eV too low on average. About a fifth of the library was added after this comparison: most of its magnets, ordered alloys and semimetals, every crystal of over 24 atoms, and those with Pr, Nd or a noble gas. Eleven electron barriers with those metals, seven of them Cr's, were then 0.77 eV off, or 0.43 without Cr on BN, which was 2.2 eV too low. Three more were stopped unfinished.", "properties": {"electron barrier": {"bar": "missed, with an error in a change of substrate of 0.63 eV, against a bar of 0.40 and 1.31 for predicting no change", "least_change_taken_as_resolved": "0.65 eV"}, "hole barrier": {"bar": "missed, with an error in a change of substrate of 0.80 eV, against a bar of 0.40 and 1.71 for predicting no change", "least_change_taken_as_resolved": "0.8 eV"}}, "failed": {"a barrier's change between two metals on one substrate": "an error of 0.44 eV, against a bar of 0.40 and 0.38 for predicting no change", "work of separation": "an error in a change of 1.04 J/m², against a bar of 0.45 and 0.54 for predicting no change"}}, "known_limit": "Against measurements of liquid metals on crystals with a gap, this method's works of separation did worse than predicting no change. They are those of ideal, clean faces, and can be many times the measured ones, above all on diamond, SiC and nitrides.", "no_result": "The band edges of bulk GeSb₄Te₇ couldn't be calculated, so no DFT was run on the interface. The electrons did not reach self-consistency.", "run_times": ["structure search with the learned potential PET-MAD and D3 (26 atoms): 83 s on 16 vCPUs (AMD EPYC).", "r²SCAN+rVV10 potentials and edges of a bulk crystal in our DFT code (12 atoms): 17 s on 16 vCPUs (AMD EPYC).", "HSE06 band edges of a bulk crystal in our DFT code (12 atoms): 36 s on 16 vCPUs (AMD EPYC).", "a step, with no result: 393 s on 16 vCPUs (AMD EPYC)."]}